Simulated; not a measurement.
{"material": "amorphous Si₅₆Al₄₄ oxynitride with 11% N", "family": "silicate, aluminate and oxynitride glasses", "design": {"Al": 44, "Mg": 0, "Sr": 0, "La": 0, "Y": 0, "Sc": 0, "Ta": 0, "Ti": 0, "nitrogen": 11}, "nominal_atomic_percent": {"Si": 20.84, "Al": 16.37, "O": 55.88, "N": 6.91}, "method": "One small cell of this glass, which a learned potential quenched from the melt. r²SCAN in the DFT code relaxed the atoms without spin, in a cell whose volume the potential had set, and HSE06 was run on the result. A gap lies between a cell's highest filled and lowest empty levels at Γ, so tail and defect states count. The formation energy is from the elements' crystals and O₂ and N₂ molecules, with no correction. The quench is many orders of magnitude faster than any real melt's, and the glass has no hydrogen or pores, so a deposited film may be denser or lighter. This composition may crystallise, unmix or lose nitrogen when it is really melted.", "check_against_measurements": "None of these values has been checked against measurements.", "atoms_in_the_cell": {"Al": 13, "N": 5, "O": 46, "Si": 17}, "shows_crystalline_order": false, "formation_energy_ev_per_atom": -2.763, "r2scan_gap_ev": 3.607, "hse06_gap_ev": 4.575, "relaxation": {"converged": true, "steps": 8, "energy_change_ev": -0.085, "largest_force_left_ev_per_angstrom": 0.016}, "structure_from_the_learned_potential": {"cubic_cell_side_angstrom": 10.185, "positions_angstrom": {"Al": [[1.428, 1.785, 0.175], [9.52, 3.146, 5.032], [7.828, 9.659, 6.388], [0.731, 6.634, 2.838], [0.53, 9.835, 2.343], [6.992, 6.779, 5.634], [3.206, 0.548, 2.786], [5.864, 5.905, 2.702], [5.509, 8.851, 2.875], [6.426, 5.174, 8.419], [2.113, 4.524, 9.946], [3.662, 2.983, 5.918], [9.645, 4.619, 7.921]], "N": [[4.203, 4.997, 2.682], [7.359, 8.612, 2.566], [0.972, 5.27, 8.733], [2.558, 7.85, 8.492], [3.335, 5.936, 0.178]], "O": [[4.868, 7.321, 2.249], [5.179, 6.383, 8.476], [10.023, 3.195, 3.365], [8.24, 5.779, 8.401], [0.522, 1.372, 8.942], [6.513, 5.081, 6.579], [0.99, 3.407, 0.902], [7.612, 7.934, 7.156], [10.049, 7.722, 8.265], [8.672, 9.622, 4.847], [8.118, 7.998, 9.973], [5.79, 7.921, 4.959], [5.095, 3.344, 4.726], [0.153, 1.698, 5.982], [6.476, 3.931, 9.629], [4.558, 9.979, 1.724], [2.265, 7.221, 2.274], [3.979, 8.956, 6.593], [4.924, 1.175, 9.649], [6.519, 5.466, 4.265], [1.183, 5.664, 4.141], [7.785, 3.186, 5.139], [2.786, 1.565, 5.505], [4.403, 2.685, 7.463], [2.808, 2.78, 9.602], [1.467, 9.634, 6.48], [8.663, 0.364, 7.574], [10.03, 5.514, 1.856], [2.949, 0.487, 8.329], [3.608, 2.227, 2.852], [6.949, 5.511, 1.457], [10.099, 8.242, 3.059], [10.137, 4.491, 6.112], [4.408, 9.779, 4.053], [1.479, 0.233, 3.825], [6.796, 10.045, 0.405], [6.215, 0.064, 6.087], [9.346, 9.962, 1.282], [8.439, 7.052, 4.697], [1.831, 0.545, 1.418], [9.001, 3.026, 7.905], [8.524, 3.416, 1.173], [2.644, 4.353, 5.905], [1.406, 6.651, 6.476], [6.037, 3.138, 2.095], [4.704, 8.566, 9.767]], "Si": [[1.38, 5.286, 5.644], [6.991, 3.966, 0.981], [5.211, 9.966, 0.21], [8.567, 8.387, 3.802], [7.981, 9.123, 1.015], [6.513, 4.126, 5.206], [9.656, 1.577, 7.763], [5.073, 9.309, 5.505], [8.496, 7.443, 8.509], [3.517, 6.314, 1.838], [9.904, 3.912, 1.904], [4.644, 3.416, 2.934], [1.449, 0.704, 5.437], [3.98, 7.15, 9.265], [2.704, 9.278, 7.517], [3.833, 1.824, 8.676], [1.233, 6.834, 8.085]]}}, "structure_relaxed_by_dft": {"cubic_cell_side_angstrom": 10.185, "positions_angstrom": {"Al": [[1.428, 1.784, 0.183], [9.516, 3.159, 5.037], [7.792, 9.686, 6.401], [0.729, 6.631, 2.87], [0.541, 9.819, 2.348], [6.984, 6.777, 5.622], [3.246, 0.549, 2.788], [5.869, 5.892, 2.676], [5.532, 8.83, 2.903], [6.42, 5.173, 8.421], [2.107, 4.539, 9.942], [3.673, 2.986, 5.923], [9.652, 4.62, 7.912]], "N": [[4.193, 4.994, 2.685], [7.38, 8.596, 2.557], [0.983, 5.272, 8.719], [2.556, 7.844, 8.479], [3.326, 5.953, 0.205]], "O": [[4.869, 7.315, 2.258], [5.169, 6.38, 8.485], [9.988, 3.195, 3.363], [8.231, 5.778, 8.39], [0.521, 1.359, 8.953], [6.501, 5.094, 6.569], [0.985, 3.407, 0.905], [7.596, 7.945, 7.141], [10.04, 7.71, 8.223], [8.61, 9.616, 4.853], [8.128, 7.992, 9.959], [5.821, 7.967, 4.92], [5.099, 3.347, 4.727], [0.147, 1.705, 5.994], [6.475, 3.917, 9.616], [4.6, 9.969, 1.737], [2.26, 7.251, 2.308], [3.952, 8.917, 6.554], [4.919, 1.189, 9.689], [6.527, 5.468, 4.248], [1.23, 5.593, 4.11], [7.776, 3.191, 5.146], [2.793, 1.559, 5.53], [4.409, 2.688, 7.474], [2.802, 2.764, 9.601], [1.455, 9.661, 6.498], [8.648, 0.367, 7.6], [10.04, 5.523, 1.861], [2.99, 0.474, 8.305], [3.606, 2.232, 2.854], [6.946, 5.513, 1.423], [10.092, 8.244, 3.086], [10.141, 4.502, 6.103], [4.417, 9.793, 4.053], [1.458, 0.239, 3.843], [6.82, 10.045, 0.383], [6.17, 0.087, 6.13], [9.373, 9.942, 1.257], [8.446, 7.028, 4.698], [1.848, 0.532, 1.432], [9.004, 3.029, 7.917], [8.527, 3.426, 1.149], [2.646, 4.342, 5.949], [1.399, 6.662, 6.449], [6.036, 3.146, 2.085], [4.698, 8.566, 9.773]], "Si": [[1.397, 5.281, 5.631], [6.996, 3.97, 0.964], [5.226, 9.964, 0.215], [8.56, 8.372, 3.821], [7.991, 9.114, 1.004], [6.515, 4.139, 5.196], [9.65, 1.572, 7.776], [5.063, 9.321, 5.503], [8.484, 7.443, 8.486], [3.509, 6.331, 1.866], [9.891, 3.926, 1.907], [4.647, 3.418, 2.921], [1.444, 0.718, 5.445], [3.969, 7.148, 9.276], [2.705, 9.272, 7.504], [3.839, 1.82, 8.681], [1.231, 6.829, 8.063]]}}, "run_times": ["a learned potential's quench at 7 K/ps in LAMMPS, 4 melts to a run, 4 runs (398 to 403 atoms): 4,027 to 4,155 s each on 4 vCPUs (AMD EPYC).", "a learned potential's quench of 6 small cells in LAMMPS (78 atoms): 203 s on 4 vCPUs (AMD EPYC).", "r²SCAN relaxation, 6 runs (78 to 83 atoms): 14 to 45 s each on 16 vCPUs (AMD EPYC).", "r²SCAN single point, 6 runs (78 to 83 atoms): 8 to 11 s each on 16 vCPUs (AMD EPYC).", "HSE06 single point, 6 runs (78 to 83 atoms): 13 to 28 s each on 16 vCPUs (AMD EPYC)."]}